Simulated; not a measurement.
{"formula": "Ba3NdIrO6", "space_group": "R-3c", "property": "effective masses", "method": {"name": "r²SCAN without spin–orbit coupling or phonons, as the bare bands' conductivity masses, averaged over each edge's carriers at 300 K", "program": "Our DFT code and BoltzTraP2 26.3.1"}, "notes": ["A carrier's mass is the harmonic mean over directions.", "The distance to the next band is the least at one k-point, among the states within 0.1 eV of the edge.", "Spin–orbit coupling on its heavy atoms can change the masses markedly.", "Real 4f levels, which are left out, can lie within the gap, and then take the place of a band edge.", "Coordinates of k are in the reciprocal axes of the conventional cell.", "The remaining notes are on the crystal's structure and ground state.", "Nd is calculated as trivalent, with its 4f electrons held in the core, so their moment and levels are left out. Its PAW file is pslibrary's, regenerated with an added f projector that was set by agreement with VASP.", "The gap in r²SCAN is usually too narrow, but the 4f levels that are left out, above all Pr's and Tb's, can really lie inside a wide gap, and make the real one narrower still.", "With spin–orbit coupling a gap in r²SCAN is usually too narrow, so it needn't be nearer the real one than the gap without.", "The ground state's values with spin–orbit coupling are our DFT code's without it, plus the changes that VASP finds in r²SCAN, since our DFT code can't add it with our PAW files that hold 4f electrons in the core."], "caution": "Some of these results are doubtful; see the notes after them.", "values": {"electron_mass_mₑ": 0.99, "electron_masses_by_direction_mₑ": {"in the ab plane": 4.3, "along c": 0.39}, "electron_density_of_states_mass_mₑ": 2.4, "effective_density_of_conduction_states_at_300_K_per_cm3": 9.3e+19, "conduction_bottom_at": "Γ", "distance_to_the_next_conduction_band_eV": 0.43, "hole_mass_mₑ": 4.6, "hole_masses_by_direction_mₑ": {"in the ab plane": 4.4, "along c": 5.1}, "hole_density_of_states_mass_mₑ": 8.0, "effective_density_of_valence_states_at_300_K_per_cm3": 5.7e+20, "valence_top_at": "zone-boundary point k = (0.5, 0.5, 0)", "distance_to_the_next_valence_band_eV": 0.0}, "structure": {"cell": {"a": 10.344, "c": 11.851}, "sites": [["Ba", "18e", 0.3677, 0, 0.25], ["Nd", "6a", 0, 0, 0.25], ["Ir", "6b", 0, 0, 0], ["O", "36f", 0.0188, 0.1721, 0.3909]], "relaxed_in": "r²SCAN", "starting_structure": "a guess, made by putting other elements into another crystal's structure, and relaxing or resizing it with learned potentials"}, "ground_state": {"method": "r²SCAN", "program": "our DFT code", "energy_above_hull_meV_per_atom": 0, "magnetic_order_without_4f_moments": "none"}, "notes_on_the_results": {"notes": ["The remaining notes are on the crystal's structure and ground state.", "The ground state's band edges weren't searched for again with spin–orbit coupling, so its gap with that may be too wide."], "on_the_method": {"known_error": "We have no test on bands as narrow as its holes', whose masses depend strongly on the functional, and whose real carriers often hop as small polarons."}}, "run_times": {"this_property": ["Our DFT code, r²SCAN single point with band energies, 6 runs (22 atoms, 32 k-points): from 4 s (bands at 26 k-points) to 2.1 min (bands at 320 k-points) on 16 vCPUs, summing to 3.5 min.", "Our DFT code, r²SCAN single point with band energies (22 atoms, 32 k-points, bands at 1 k-point): 15 s on 4 vCPUs (Intel Xeon).", "BoltzTraP2, band interpolation and Boltzmann transport (22 atoms, 8 bands, 459 irreducible k-points): 14 s on 4 vCPUs (Intel Xeon).", "Together these used 57 vCPU-minutes."]}}